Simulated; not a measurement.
{"series": "Single impacts of Ar at 50 eV on β-Si₃N₄(0001) with 6.0 F and 6.0 NH per nm², along the normal", "what_changes": "the aim", "about": "These values are gathered from the members' own records, and the series may have further members that aren't given here. A pair of members is compared in the methods that have both. The methods disagree on it if two put it in opposite orders, each by more than any stated margin, and it's otherwise too close to tell if one is within that margin. Signs are counted likewise. A percentage is null where the mean size is within the margin. Agreement between methods doesn't show that they're right.", "quantities": [{"quantity": "the share of its energy that the projectile takes away, in %", "methods_and_checks": ["Each value is from one trajectory of a neutral atom into a slab at rest, by Born–Oppenheimer dynamics in VASP in the functional that is named. It hasn't been checked against measurements. The periodic cells are small, which can change what leaves and the damage. Such cells were tested against much larger ones with Ar, on a learned potential. Where either cell lost an atom off its top, both lost as many in about 70%. The counts of broken bonds differed by 28% of their mean. Bonds are judged by distance."], "members": [{"member": "a point 0.1 Å from the highest Si atom", "note": "In r²SCAN: The Ar is reflected, and keeps 2.97 eV (5.9% of its energy). Nothing else leaves within 384 fs. Once relaxed, atoms of the slab that have moved by over 1 Å: 1 F (it began 1.2 Å above the host's top). The furthest move is 3.14 Å. Bonds between its remaining atoms that are broken: 1 Si–F and 1 N–H. New ones: 1 F–H (1.07 Å). Still in the cell, but no longer within a bond's length of the slab: HF. Its own record lists a doubt.", "r²SCAN": 5.9}, {"member": "point 1 of an evenly scattered sequence", "note": "In r²SCAN: The Ar is reflected, and keeps 4.13 eV (8.3% of its energy). Knocked off the top: H. Once relaxed, the slab's remaining atoms are within 0.2 Å of their places, and no bond between them is broken or new.", "r²SCAN": 8.3}]}, {"quantity": "the projectile's greatest depth beneath the host's highest atom, in Å", "methods_and_checks": ["Each value is from one trajectory of a neutral atom into a slab at rest, by Born–Oppenheimer dynamics in VASP in the functional that is named. It hasn't been checked against measurements."], "members": [{"member": "a point 0.1 Å from the highest Si atom", "note": "Its own record lists a doubt.", "r²SCAN": -0.92}, {"member": "point 1 of an evenly scattered sequence", "r²SCAN": 1.03}]}, {"quantity": "the greatest kinetic energy of any of the slab's atoms, in eV", "methods_and_checks": ["Each value is from one trajectory of a neutral atom into a slab at rest, by Born–Oppenheimer dynamics in VASP in the functional that is named. It hasn't been checked against measurements."], "members": [{"member": "a point 0.1 Å from the highest Si atom", "note": "Its own record lists a doubt.", "r²SCAN": 16.36}, {"member": "point 1 of an evenly scattered sequence", "r²SCAN": 10.39}]}, {"quantity": "the potential energy at the step with the greatest force on the projectile, in eV", "methods_and_checks": ["Single points in VASP on structures from one r²SCAN trajectory for each member, counted from the slab at rest and the projectile far away. All the methods share those structures, and what an impact leaves is partly chance, so their agreement doesn't make a jump between members a trend. No such energy has been checked against a measurement."], "members": [{"member": "a point 0.1 Å from the highest Si atom", "note": "Its own record lists a doubt.", "r²SCAN": 18.96, "r²SCAN+rVV10": 18.77, "PBEsol": 17.98, "RPBE": 19.63}, {"member": "point 1 of an evenly scattered sequence", "r²SCAN": 11.81, "r²SCAN+rVV10": 11.64, "PBEsol": 11.05, "RPBE": 12.17}], "agreement": {"margin": 0.2, "all methods": {"on_each_member's_sign": {"agree": 2, "disagree": 0}, "on_each_pair's_order": {"agree": 1, "disagree": 0}}, "r²SCAN+rVV10 against r²SCAN": {"on_each_member's_sign": {"agree": 2, "disagree": 0}, "on_each_pair's_order": {"agree": 1, "disagree": 0}, "mean_difference": -0.18, "mean_absolute_difference_as_percent_of_the_mean_size": 1.2, "mean_absolute_difference_in_changes_between_members_as_percent_of_their_mean_size": 0.3}, "PBEsol against r²SCAN": {"on_each_member's_sign": {"agree": 2, "disagree": 0}, "on_each_pair's_order": {"agree": 1, "disagree": 0}, "mean_difference": -0.87, "mean_absolute_difference_as_percent_of_the_mean_size": 5.7, "mean_absolute_difference_in_changes_between_members_as_percent_of_their_mean_size": 3.1}, "RPBE against r²SCAN": {"on_each_member's_sign": {"agree": 2, "disagree": 0}, "on_each_pair's_order": {"agree": 1, "disagree": 0}, "mean_difference": 0.515, "mean_absolute_difference_as_percent_of_the_mean_size": 3.3, "mean_absolute_difference_in_changes_between_members_as_percent_of_their_mean_size": 4.3}}}, {"quantity": "the lasting energy of the relaxed slab and of all that left it, in eV", "methods_and_checks": ["Single points in VASP on structures from one r²SCAN trajectory for each member, counted from the slab at rest and the projectile far away. All the methods share those structures, and what an impact leaves is partly chance, so their agreement doesn't make a jump between members a trend. No such energy has been checked against a measurement. The periodic cells are small, which can change what leaves and the damage. Such cells were tested against much larger ones with Ar, on a learned potential. Where either cell lost an atom off its top, both lost as many in about 70%. The counts of broken bonds differed by 28% of their mean. Bonds are judged by distance."], "members": [{"member": "a point 0.1 Å from the highest Si atom", "note": "Its own record lists a doubt.", "r²SCAN": 4.19, "r²SCAN+rVV10": 4.18, "PBEsol": 3.78, "RPBE": 3.79}, {"member": "point 1 of an evenly scattered sequence", "r²SCAN": 4.95, "r²SCAN+rVV10": 4.98, "PBEsol": 5.05, "RPBE": 4.67}], "agreement": {"margin": 0.3, "all methods": {"on_each_member's_sign": {"agree": 2, "disagree": 0}, "on_each_pair's_order": {"agree": 1, "disagree": 0}}, "r²SCAN+rVV10 against r²SCAN": {"on_each_member's_sign": {"agree": 2, "disagree": 0}, "on_each_pair's_order": {"agree": 1, "disagree": 0}, "mean_difference": 0.01, "mean_absolute_difference_as_percent_of_the_mean_size": 0.4, "mean_absolute_difference_in_changes_between_members_as_percent_of_their_mean_size": 5.3}, "PBEsol against r²SCAN": {"on_each_member's_sign": {"agree": 2, "disagree": 0}, "on_each_pair's_order": {"agree": 1, "disagree": 0}, "mean_difference": -0.155, "mean_absolute_difference_as_percent_of_the_mean_size": 5.6, "mean_absolute_difference_in_changes_between_members_as_percent_of_their_mean_size": 67.1}, "RPBE against r²SCAN": {"on_each_member's_sign": {"agree": 2, "disagree": 0}, "on_each_pair's_order": {"agree": 1, "disagree": 0}, "mean_difference": -0.34, "mean_absolute_difference_as_percent_of_the_mean_size": 7.4, "mean_absolute_difference_in_changes_between_members_as_percent_of_their_mean_size": 15.8}}}]}